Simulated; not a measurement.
{"series": "Thermal ALD from Ni(iPr-dad)2 and SiH4 and then H2", "what_changes": "the film or its face", "about": "These values are gathered from the members' own records, and the series may have further members that aren't given here. A pair of members is compared in the methods that have both. The methods disagree on it if two put it in opposite orders, each by more than any stated margin, and it's otherwise too close to tell if one is within that margin. Signs are counted likewise. A percentage is null where the mean size is within the margin. Agreement between methods doesn't show that they're right.", "quantities": [{"quantity": "the lowest temperature at which the precursor by itself goes on depositing its metal, or a carbide, nitride, oxide or phosphide of it, in K", "methods_and_checks": ["Our own mean-field simulations of thermal ALD on one face of the film, every 25 °C from 50 to 650 °C, with rate constants from plane-wave DFT: rev-vdW-DF2's structures and vibrations, and each functional's single points. Doses are 10 Pa of the precursor for 2 s and 100 Pa of each co-reactant for 10 s. optB88-vdW is close kin to rev-vdW-DF2, and RPBE has no dispersion, which can give a molecule a false barrier to landing. The model has only the film's own surface and buries free carbon only where a quantity says so, so it can miss the decomposition that ends a real window. It assumes that by-products never return, so that an uphill cycle can run, that a dose of Si or B limits itself, and that just one layer of a compound film can react in a cycle, and mixes freely. It also assumes that H and a co-reactant's own species don't crowd the precursor's, though in DFT's layers they do. Many windows rest on that, so a note gives rev-vdW-DF2's value with shared crowding where it differs. Each cycle has its own list of steps, whose choice can change a carbon-bearing precursor's growth hundreds of times, and decide whether there is any. A full layer can jam, since a step's products need their whole size in it, which can give a false lack of growth. Growth can be very sensitive to those sizes: making one residue 7% smaller cut one cycle's a hundredfold, and giving fragments that differ only in H their own sizes, in place of one, moved some onsets by over 200 K, in several functionals alike. Growth counts as the film's where it's near its composition, the precursor doesn't go on depositing with its residues, and no one foreign solid stays favoured, with over one atom a nm² of its foreign elements on the face, through all the doses (in unlimited growth, the precursor's) of the last cycle, or of most of the last ones where they swing. One usually is after some dose, so a real film may be impure. Growth doesn't count as self-limited where a longer dose of the precursor, or of a co-reactant with Al or Zn, was found to raise the deposit steeply, to several layers. All four functionals put every checked deposition from a halide, a carbonyl or RuO4 too far uphill, by about half of its enthalpy's mean size, so a lack of growth, or etching, may be false even where they agree. This model missed our pass mark against published processes (70% of each outcome right, and temperatures within 50 K, better than guessing their median and 75% in order). So did an earlier version, whose cases guided its changes. It ran at its own doses, on flat faces, and is fitted to no case, but wasn't built blind to any. Growth counted, self-limited or not, at any temperature that the paper tried, unless one foreign solid stayed favoured. The figures are rev-vdW-DF2's. Its new cases are too few for a pass. Of 6 processes that grew the metal, it grew it in 3, but all of those are just old cases with one more dose. In 6 that grew an oxide or a nitride, it grew no metal, but nothing else either. For 7 precursors, its temperatures of decomposition were a mean 219 K from the published ones (42% of the absolute temperature; +162 K with its sign), or 120 K (23%; +40 K) if their carbon can become graphite, against 85 K for guessing their median. Many of the published ones are only upper bounds, and one is disputed. On the old cases, which are no test of the changes, it grew the metal in 19 of the 24 that did (RPBE in 4, and rev-vdW-DF2 in 2 if every adsorbate crowds every other), and wrongly in 3 of the 11 that didn't. It was off by 78 K (16%; +58 K) in 18 lowest reported temperatures of growth, against 47 K for guessing, and by 267 K (50%; +255 K) in 8 of decomposition, or 126 K (24%; +37 K) with graphite, against 86 K. Temperatures outside 50 to 650 °C count as those ends, and without graphite 9 of the 15 precursors didn't decompose below 650 °C. Most of the processes that grew the metal burn the ligands of Ru, Rh or Ir, and none confirms the model's growth from a chloride, or of a silicide or an aluminide. The model also missed our pass mark on published processes for Co, Cu, Ni, Pt, W and four nitrides, with no silicide or aluminide among them. They were listed beforehand, but the model was then changed after runs on closely related cycles, and a few weren't calculated. In rev-vdW-DF2 it grew the metal in 13 of 15 that did (7 if every adsorbate crowds every other, and 4 in RPBE), though two of those were only a Cu precursor's own decomposition. The count stayed at 13 until more of nitrogen's steps were added, which made it 14, but that came after these results had been seen, so the gain is no test. It grew the metal in just 2 of 12 more that had been set aside as poorer tests. It grew a conducting nitride in 2 of 10 that did, and only from 450 °C. Of 28 that gave an oxide, another nitride or nothing, it wrongly grew the conductor in 11 (4 with that crowding), and nothing in 14. With O₂ or O₃ as the only co-reactant, all 12 processes of Co, Cu, Ni and W really gave oxides, but it gave the metal in 7. It was off by a mean 122 K (23% of the absolute temperature; +89 K with its sign) in 11 lowest reported temperatures of growth, most of all on the nitrides, against 79 K for guessing their median. In 11 temperatures of decomposition, many only bounds and none on Cu or Ni, it was off by 264 K (51%; +264 K), or 135 K (26%; +84 K) with graphite, against 66 K. Those figures count as 650 °C the 2 that didn't grow below that, and the 7 that didn't decompose (1 with graphite)."], "members": [{"member": "NiSi(010)", "note": "With shared crowding, none. Any metal from the precursor by itself grows at this compound face's rates, though it would soon cover the face, so such growth may be false. The precursor's carbon has no sink in the model's main runs, so any that stays shuts the face, and limits the growth by assumption. A lack of deposition by the precursor alone, or a window's upper end, is therefore no sign that it's stable. In the other limit, if its carbon can also become graphite with no barrier, which may be too easy, the precursor alone first goes on depositing at 625 °C in rev-vdW-DF2. Only bare C atoms and chains become graphite, so any other fragments can jam the face, and delay that by over 100 K.", "rev-vdW-DF2": 748.0, "r²SCAN+rVV10": 823.0, "optB88-vdW": 873.0}, {"member": "NiSi(111)", "note": "No temperature can be given in r²SCAN+rVV10 and RPBE. With shared crowding, 673 K. Any metal from the precursor by itself grows at this compound face's rates, though it would soon cover the face, so such growth may be false. The precursor's carbon has no sink in the model's main runs, so any that stays shuts the face, and limits the growth by assumption. A lack of deposition by the precursor alone, or a window's upper end, is therefore no sign that it's stable. In the other limit, if its carbon can also become graphite with no barrier, which may be too easy, the precursor alone first goes on depositing at 375 °C in rev-vdW-DF2. Only bare C atoms and chains become graphite, so any other fragments can jam the face, and delay that by over 100 K.", "rev-vdW-DF2": 873.0, "optB88-vdW": 873.0}, {"member": "NiSi₂(111)", "note": "No temperature can be given in RPBE. With shared crowding, 723 K. Any metal from the precursor by itself grows at this compound face's rates, though it would soon cover the face, so such growth may be false. The precursor's carbon has no sink in the model's main runs, so any that stays shuts the face, and limits the growth by assumption. A lack of deposition by the precursor alone, or a window's upper end, is therefore no sign that it's stable. In the other limit, if its carbon can also become graphite with no barrier, which may be too easy, the precursor alone first goes on depositing at 400 °C in rev-vdW-DF2. Only bare C atoms and chains become graphite, so any other fragments can jam the face, and delay that by over 100 K.", "rev-vdW-DF2": 673.0, "r²SCAN+rVV10": 698.0, "optB88-vdW": 673.0}, {"member": "δ-Ni₂Si(100)", "note": "No temperature can be given in RPBE. With shared crowding, 523 K. Any metal from the precursor by itself grows at this compound face's rates, though it would soon cover the face, so such growth may be false. At 250 to 275 °C in optB88-vdW the deposit rises in step with the precursor's dose, though the precursor alone deposits almost nothing. That run has only the shared steps, and may crowd the precursor's own O, N or Si differently, so either result may be false. The precursor's carbon has no sink in the model's main runs, so any that stays shuts the face, and limits the growth by assumption. A lack of deposition by the precursor alone, or a window's upper end, is therefore no sign that it's stable. In the other limit, if its carbon can also become graphite with no barrier, which may be too easy, the precursor alone first goes on depositing at 225 °C in rev-vdW-DF2. Only bare C atoms and chains become graphite, so any other fragments can jam the face, and delay that by over 100 K.", "rev-vdW-DF2": 498.0, "r²SCAN+rVV10": 548.0}]}, {"quantity": "the lowest temperature at which one dose of the precursor by itself leaves a C atom a nm² in broken ligands, in K", "methods_and_checks": ["Our own mean-field simulations of thermal ALD on one face of the film, every 25 °C from 50 to 650 °C, with rate constants from plane-wave DFT: rev-vdW-DF2's structures and vibrations, and each functional's single points. Doses are 10 Pa of the precursor for 2 s and 100 Pa of each co-reactant for 10 s. optB88-vdW is close kin to rev-vdW-DF2, and RPBE has no dispersion, which can give a molecule a false barrier to landing. The model has only the film's own surface and buries free carbon only where a quantity says so, so it can miss the decomposition that ends a real window. It assumes that by-products never return, so that an uphill cycle can run, that a dose of Si or B limits itself, and that just one layer of a compound film can react in a cycle, and mixes freely. It also assumes that H and a co-reactant's own species don't crowd the precursor's, though in DFT's layers they do. Many windows rest on that, so a note gives rev-vdW-DF2's value with shared crowding where it differs. Each cycle has its own list of steps, whose choice can change a carbon-bearing precursor's growth hundreds of times, and decide whether there is any. A full layer can jam, since a step's products need their whole size in it, which can give a false lack of growth. Growth can be very sensitive to those sizes: making one residue 7% smaller cut one cycle's a hundredfold, and giving fragments that differ only in H their own sizes, in place of one, moved some onsets by over 200 K, in several functionals alike. Growth counts as the film's where it's near its composition, the precursor doesn't go on depositing with its residues, and no one foreign solid stays favoured, with over one atom a nm² of its foreign elements on the face, through all the doses (in unlimited growth, the precursor's) of the last cycle, or of most of the last ones where they swing. One usually is after some dose, so a real film may be impure. Growth doesn't count as self-limited where a longer dose of the precursor, or of a co-reactant with Al or Zn, was found to raise the deposit steeply, to several layers. All four functionals put every checked deposition from a halide, a carbonyl or RuO4 too far uphill, by about half of its enthalpy's mean size, so a lack of growth, or etching, may be false even where they agree. This model missed our pass mark against published processes (70% of each outcome right, and temperatures within 50 K, better than guessing their median and 75% in order). So did an earlier version, whose cases guided its changes. It ran at its own doses, on flat faces, and is fitted to no case, but wasn't built blind to any. Growth counted, self-limited or not, at any temperature that the paper tried, unless one foreign solid stayed favoured. The figures are rev-vdW-DF2's. Its new cases are too few for a pass. Of 6 processes that grew the metal, it grew it in 3, but all of those are just old cases with one more dose. In 6 that grew an oxide or a nitride, it grew no metal, but nothing else either. For 7 precursors, its temperatures of decomposition were a mean 219 K from the published ones (42% of the absolute temperature; +162 K with its sign), or 120 K (23%; +40 K) if their carbon can become graphite, against 85 K for guessing their median. Many of the published ones are only upper bounds, and one is disputed. On the old cases, which are no test of the changes, it grew the metal in 19 of the 24 that did (RPBE in 4, and rev-vdW-DF2 in 2 if every adsorbate crowds every other), and wrongly in 3 of the 11 that didn't. It was off by 78 K (16%; +58 K) in 18 lowest reported temperatures of growth, against 47 K for guessing, and by 267 K (50%; +255 K) in 8 of decomposition, or 126 K (24%; +37 K) with graphite, against 86 K. Temperatures outside 50 to 650 °C count as those ends, and without graphite 9 of the 15 precursors didn't decompose below 650 °C. Most of the processes that grew the metal burn the ligands of Ru, Rh or Ir, and none confirms the model's growth from a chloride, or of a silicide or an aluminide. The model also missed our pass mark on published processes for Co, Cu, Ni, Pt, W and four nitrides, with no silicide or aluminide among them. They were listed beforehand, but the model was then changed after runs on closely related cycles, and a few weren't calculated. In rev-vdW-DF2 it grew the metal in 13 of 15 that did (7 if every adsorbate crowds every other, and 4 in RPBE), though two of those were only a Cu precursor's own decomposition. The count stayed at 13 until more of nitrogen's steps were added, which made it 14, but that came after these results had been seen, so the gain is no test. It grew the metal in just 2 of 12 more that had been set aside as poorer tests. It grew a conducting nitride in 2 of 10 that did, and only from 450 °C. Of 28 that gave an oxide, another nitride or nothing, it wrongly grew the conductor in 11 (4 with that crowding), and nothing in 14. With O₂ or O₃ as the only co-reactant, all 12 processes of Co, Cu, Ni and W really gave oxides, but it gave the metal in 7. It was off by a mean 122 K (23% of the absolute temperature; +89 K with its sign) in 11 lowest reported temperatures of growth, most of all on the nitrides, against 79 K for guessing their median. In 11 temperatures of decomposition, many only bounds and none on Cu or Ni, it was off by 264 K (51%; +264 K), or 135 K (26%; +84 K) with graphite, against 66 K. Those figures count as 650 °C the 2 that didn't grow below that, and the 7 that didn't decompose (1 with graphite)."], "members": [{"member": "NiSi(010)", "note": "Perhaps lower in rev-vdW-DF2, r²SCAN+rVV10, optB88-vdW and RPBE. Any metal from the precursor by itself grows at this compound face's rates, though it would soon cover the face, so such growth may be false. The precursor's carbon has no sink in the model's main runs, so any that stays shuts the face, and limits the growth by assumption. A lack of deposition by the precursor alone, or a window's upper end, is therefore no sign that it's stable. In the other limit, if its carbon can also become graphite with no barrier, which may be too easy, the precursor alone first goes on depositing at 625 °C in rev-vdW-DF2. Only bare C atoms and chains become graphite, so any other fragments can jam the face, and delay that by over 100 K."}, {"member": "NiSi(111)", "note": "None up to 923 K in RPBE. Perhaps lower in rev-vdW-DF2, r²SCAN+rVV10 and optB88-vdW. Any metal from the precursor by itself grows at this compound face's rates, though it would soon cover the face, so such growth may be false. The precursor's carbon has no sink in the model's main runs, so any that stays shuts the face, and limits the growth by assumption. A lack of deposition by the precursor alone, or a window's upper end, is therefore no sign that it's stable. In the other limit, if its carbon can also become graphite with no barrier, which may be too easy, the precursor alone first goes on depositing at 375 °C in rev-vdW-DF2. Only bare C atoms and chains become graphite, so any other fragments can jam the face, and delay that by over 100 K."}, {"member": "NiSi₂(111)", "note": "None up to 923 K in RPBE. With shared crowding, 448 K. Any metal from the precursor by itself grows at this compound face's rates, though it would soon cover the face, so such growth may be false. The precursor's carbon has no sink in the model's main runs, so any that stays shuts the face, and limits the growth by assumption. A lack of deposition by the precursor alone, or a window's upper end, is therefore no sign that it's stable. In the other limit, if its carbon can also become graphite with no barrier, which may be too easy, the precursor alone first goes on depositing at 400 °C in rev-vdW-DF2. Only bare C atoms and chains become graphite, so any other fragments can jam the face, and delay that by over 100 K.", "rev-vdW-DF2": 373.0, "r²SCAN+rVV10": 373.0, "optB88-vdW": 398.0}, {"member": "δ-Ni₂Si(100)", "note": "None up to 923 K in RPBE. Perhaps lower in rev-vdW-DF2. Any metal from the precursor by itself grows at this compound face's rates, though it would soon cover the face, so such growth may be false. At 250 to 275 °C in optB88-vdW the deposit rises in step with the precursor's dose, though the precursor alone deposits almost nothing. That run has only the shared steps, and may crowd the precursor's own O, N or Si differently, so either result may be false. The precursor's carbon has no sink in the model's main runs, so any that stays shuts the face, and limits the growth by assumption. A lack of deposition by the precursor alone, or a window's upper end, is therefore no sign that it's stable. In the other limit, if its carbon can also become graphite with no barrier, which may be too easy, the precursor alone first goes on depositing at 225 °C in rev-vdW-DF2. Only bare C atoms and chains become graphite, so any other fragments can jam the face, and delay that by over 100 K.", "r²SCAN+rVV10": 348.0, "optB88-vdW": 348.0}]}, {"quantity": "the lowest temperature at which the precursor by itself goes on depositing if its carbon can also become graphite with no barrier, in K", "methods_and_checks": ["Our own mean-field simulations of thermal ALD on one face of the film, every 25 °C from 50 to 650 °C, with rate constants from plane-wave DFT: rev-vdW-DF2's structures and vibrations, and each functional's single points. Doses are 10 Pa of the precursor for 2 s and 100 Pa of each co-reactant for 10 s. optB88-vdW is close kin to rev-vdW-DF2, and RPBE has no dispersion, which can give a molecule a false barrier to landing. The model has only the film's own surface and buries free carbon only where a quantity says so, so it can miss the decomposition that ends a real window. It assumes that by-products never return, so that an uphill cycle can run, that a dose of Si or B limits itself, and that just one layer of a compound film can react in a cycle, and mixes freely. It also assumes that H and a co-reactant's own species don't crowd the precursor's, though in DFT's layers they do. Many windows rest on that, so a note gives rev-vdW-DF2's value with shared crowding where it differs. Each cycle has its own list of steps, whose choice can change a carbon-bearing precursor's growth hundreds of times, and decide whether there is any. A full layer can jam, since a step's products need their whole size in it, which can give a false lack of growth. Growth can be very sensitive to those sizes: making one residue 7% smaller cut one cycle's a hundredfold, and giving fragments that differ only in H their own sizes, in place of one, moved some onsets by over 200 K, in several functionals alike. Growth counts as the film's where it's near its composition, the precursor doesn't go on depositing with its residues, and no one foreign solid stays favoured, with over one atom a nm² of its foreign elements on the face, through all the doses (in unlimited growth, the precursor's) of the last cycle, or of most of the last ones where they swing. One usually is after some dose, so a real film may be impure. Growth doesn't count as self-limited where a longer dose of the precursor, or of a co-reactant with Al or Zn, was found to raise the deposit steeply, to several layers. All four functionals put every checked deposition from a halide, a carbonyl or RuO4 too far uphill, by about half of its enthalpy's mean size, so a lack of growth, or etching, may be false even where they agree. This model missed our pass mark against published processes (70% of each outcome right, and temperatures within 50 K, better than guessing their median and 75% in order). So did an earlier version, whose cases guided its changes. It ran at its own doses, on flat faces, and is fitted to no case, but wasn't built blind to any. Growth counted, self-limited or not, at any temperature that the paper tried, unless one foreign solid stayed favoured. The figures are rev-vdW-DF2's. Its new cases are too few for a pass. Of 6 processes that grew the metal, it grew it in 3, but all of those are just old cases with one more dose. In 6 that grew an oxide or a nitride, it grew no metal, but nothing else either. For 7 precursors, its temperatures of decomposition were a mean 219 K from the published ones (42% of the absolute temperature; +162 K with its sign), or 120 K (23%; +40 K) if their carbon can become graphite, against 85 K for guessing their median. Many of the published ones are only upper bounds, and one is disputed. On the old cases, which are no test of the changes, it grew the metal in 19 of the 24 that did (RPBE in 4, and rev-vdW-DF2 in 2 if every adsorbate crowds every other), and wrongly in 3 of the 11 that didn't. It was off by 78 K (16%; +58 K) in 18 lowest reported temperatures of growth, against 47 K for guessing, and by 267 K (50%; +255 K) in 8 of decomposition, or 126 K (24%; +37 K) with graphite, against 86 K. Temperatures outside 50 to 650 °C count as those ends, and without graphite 9 of the 15 precursors didn't decompose below 650 °C. Most of the processes that grew the metal burn the ligands of Ru, Rh or Ir, and none confirms the model's growth from a chloride, or of a silicide or an aluminide. The model also missed our pass mark on published processes for Co, Cu, Ni, Pt, W and four nitrides, with no silicide or aluminide among them. They were listed beforehand, but the model was then changed after runs on closely related cycles, and a few weren't calculated. In rev-vdW-DF2 it grew the metal in 13 of 15 that did (7 if every adsorbate crowds every other, and 4 in RPBE), though two of those were only a Cu precursor's own decomposition. The count stayed at 13 until more of nitrogen's steps were added, which made it 14, but that came after these results had been seen, so the gain is no test. It grew the metal in just 2 of 12 more that had been set aside as poorer tests. It grew a conducting nitride in 2 of 10 that did, and only from 450 °C. Of 28 that gave an oxide, another nitride or nothing, it wrongly grew the conductor in 11 (4 with that crowding), and nothing in 14. With O₂ or O₃ as the only co-reactant, all 12 processes of Co, Cu, Ni and W really gave oxides, but it gave the metal in 7. It was off by a mean 122 K (23% of the absolute temperature; +89 K with its sign) in 11 lowest reported temperatures of growth, most of all on the nitrides, against 79 K for guessing their median. In 11 temperatures of decomposition, many only bounds and none on Cu or Ni, it was off by 264 K (51%; +264 K), or 135 K (26%; +84 K) with graphite, against 66 K. Those figures count as 650 °C the 2 that didn't grow below that, and the 7 that didn't decompose (1 with graphite)."], "members": [{"member": "NiSi(010)", "note": "No temperature can be given in r²SCAN+rVV10 and optB88-vdW. With shared crowding, none. Any metal from the precursor by itself grows at this compound face's rates, though it would soon cover the face, so such growth may be false. The precursor's carbon has no sink in the model's main runs, so any that stays shuts the face, and limits the growth by assumption. A lack of deposition by the precursor alone, or a window's upper end, is therefore no sign that it's stable. In the other limit, if its carbon can also become graphite with no barrier, which may be too easy, the precursor alone first goes on depositing at 625 °C in rev-vdW-DF2. Only bare C atoms and chains become graphite, so any other fragments can jam the face, and delay that by over 100 K.", "rev-vdW-DF2": 898.0}, {"member": "NiSi(111)", "note": "No temperature can be given in RPBE. With shared crowding, none. Any metal from the precursor by itself grows at this compound face's rates, though it would soon cover the face, so such growth may be false. The precursor's carbon has no sink in the model's main runs, so any that stays shuts the face, and limits the growth by assumption. A lack of deposition by the precursor alone, or a window's upper end, is therefore no sign that it's stable. In the other limit, if its carbon can also become graphite with no barrier, which may be too easy, the precursor alone first goes on depositing at 375 °C in rev-vdW-DF2. Only bare C atoms and chains become graphite, so any other fragments can jam the face, and delay that by over 100 K.", "rev-vdW-DF2": 648.0, "r²SCAN+rVV10": 698.0, "optB88-vdW": 673.0}, {"member": "NiSi₂(111)", "note": "No temperature can be given in RPBE. With shared crowding, none. Any metal from the precursor by itself grows at this compound face's rates, though it would soon cover the face, so such growth may be false. The precursor's carbon has no sink in the model's main runs, so any that stays shuts the face, and limits the growth by assumption. A lack of deposition by the precursor alone, or a window's upper end, is therefore no sign that it's stable. In the other limit, if its carbon can also become graphite with no barrier, which may be too easy, the precursor alone first goes on depositing at 400 °C in rev-vdW-DF2. Only bare C atoms and chains become graphite, so any other fragments can jam the face, and delay that by over 100 K.", "rev-vdW-DF2": 673.0, "r²SCAN+rVV10": 698.0, "optB88-vdW": 648.0}, {"member": "δ-Ni₂Si(100)", "note": "No temperature can be given in RPBE. Any metal from the precursor by itself grows at this compound face's rates, though it would soon cover the face, so such growth may be false. At 250 to 275 °C in optB88-vdW the deposit rises in step with the precursor's dose, though the precursor alone deposits almost nothing. That run has only the shared steps, and may crowd the precursor's own O, N or Si differently, so either result may be false. The precursor's carbon has no sink in the model's main runs, so any that stays shuts the face, and limits the growth by assumption. A lack of deposition by the precursor alone, or a window's upper end, is therefore no sign that it's stable. In the other limit, if its carbon can also become graphite with no barrier, which may be too easy, the precursor alone first goes on depositing at 225 °C in rev-vdW-DF2. Only bare C atoms and chains become graphite, so any other fragments can jam the face, and delay that by over 100 K.", "rev-vdW-DF2": 498.0, "r²SCAN+rVV10": 523.0}]}, {"quantity": "the width of the film's window of self-limited growth up to 400 °C, in K (25 for each temperature in it)", "methods_and_checks": ["Our own mean-field simulations of thermal ALD on one face of the film, every 25 °C from 50 to 650 °C, with rate constants from plane-wave DFT: rev-vdW-DF2's structures and vibrations, and each functional's single points. Doses are 10 Pa of the precursor for 2 s and 100 Pa of each co-reactant for 10 s. optB88-vdW is close kin to rev-vdW-DF2, and RPBE has no dispersion, which can give a molecule a false barrier to landing. The model has only the film's own surface and buries free carbon only where a quantity says so, so it can miss the decomposition that ends a real window. It assumes that by-products never return, so that an uphill cycle can run, that a dose of Si or B limits itself, and that just one layer of a compound film can react in a cycle, and mixes freely. It also assumes that H and a co-reactant's own species don't crowd the precursor's, though in DFT's layers they do. Many windows rest on that, so a note gives rev-vdW-DF2's value with shared crowding where it differs. Each cycle has its own list of steps, whose choice can change a carbon-bearing precursor's growth hundreds of times, and decide whether there is any. A full layer can jam, since a step's products need their whole size in it, which can give a false lack of growth. Growth can be very sensitive to those sizes: making one residue 7% smaller cut one cycle's a hundredfold, and giving fragments that differ only in H their own sizes, in place of one, moved some onsets by over 200 K, in several functionals alike. Growth counts as the film's where it's near its composition, the precursor doesn't go on depositing with its residues, and no one foreign solid stays favoured, with over one atom a nm² of its foreign elements on the face, through all the doses (in unlimited growth, the precursor's) of the last cycle, or of most of the last ones where they swing. One usually is after some dose, so a real film may be impure. Growth doesn't count as self-limited where a longer dose of the precursor, or of a co-reactant with Al or Zn, was found to raise the deposit steeply, to several layers. All four functionals put every checked deposition from a halide, a carbonyl or RuO4 too far uphill, by about half of its enthalpy's mean size, so a lack of growth, or etching, may be false even where they agree. This model missed our pass mark against published processes (70% of each outcome right, and temperatures within 50 K, better than guessing their median and 75% in order). So did an earlier version, whose cases guided its changes. It ran at its own doses, on flat faces, and is fitted to no case, but wasn't built blind to any. Growth counted, self-limited or not, at any temperature that the paper tried, unless one foreign solid stayed favoured. The figures are rev-vdW-DF2's. Its new cases are too few for a pass. Of 6 processes that grew the metal, it grew it in 3, but all of those are just old cases with one more dose. In 6 that grew an oxide or a nitride, it grew no metal, but nothing else either. For 7 precursors, its temperatures of decomposition were a mean 219 K from the published ones (42% of the absolute temperature; +162 K with its sign), or 120 K (23%; +40 K) if their carbon can become graphite, against 85 K for guessing their median. Many of the published ones are only upper bounds, and one is disputed. On the old cases, which are no test of the changes, it grew the metal in 19 of the 24 that did (RPBE in 4, and rev-vdW-DF2 in 2 if every adsorbate crowds every other), and wrongly in 3 of the 11 that didn't. It was off by 78 K (16%; +58 K) in 18 lowest reported temperatures of growth, against 47 K for guessing, and by 267 K (50%; +255 K) in 8 of decomposition, or 126 K (24%; +37 K) with graphite, against 86 K. Temperatures outside 50 to 650 °C count as those ends, and without graphite 9 of the 15 precursors didn't decompose below 650 °C. Most of the processes that grew the metal burn the ligands of Ru, Rh or Ir, and none confirms the model's growth from a chloride, or of a silicide or an aluminide. The model also missed our pass mark on published processes for Co, Cu, Ni, Pt, W and four nitrides, with no silicide or aluminide among them. They were listed beforehand, but the model was then changed after runs on closely related cycles, and a few weren't calculated. In rev-vdW-DF2 it grew the metal in 13 of 15 that did (7 if every adsorbate crowds every other, and 4 in RPBE), though two of those were only a Cu precursor's own decomposition. The count stayed at 13 until more of nitrogen's steps were added, which made it 14, but that came after these results had been seen, so the gain is no test. It grew the metal in just 2 of 12 more that had been set aside as poorer tests. It grew a conducting nitride in 2 of 10 that did, and only from 450 °C. Of 28 that gave an oxide, another nitride or nothing, it wrongly grew the conductor in 11 (4 with that crowding), and nothing in 14. With O₂ or O₃ as the only co-reactant, all 12 processes of Co, Cu, Ni and W really gave oxides, but it gave the metal in 7. It was off by a mean 122 K (23% of the absolute temperature; +89 K with its sign) in 11 lowest reported temperatures of growth, most of all on the nitrides, against 79 K for guessing their median. In 11 temperatures of decomposition, many only bounds and none on Cu or Ni, it was off by 264 K (51%; +264 K), or 135 K (26%; +84 K) with graphite, against 66 K. Those figures count as 650 °C the 2 that didn't grow below that, and the 7 that didn't decompose (1 with graphite)."], "members": [{"member": "NiSi(010)", "note": "Any metal from the precursor by itself grows at this compound face's rates, though it would soon cover the face, so such growth may be false. The precursor's carbon has no sink in the model's main runs, so any that stays shuts the face, and limits the growth by assumption. A lack of deposition by the precursor alone, or a window's upper end, is therefore no sign that it's stable. In the other limit, if its carbon can also become graphite with no barrier, which may be too easy, the precursor alone first goes on depositing at 625 °C in rev-vdW-DF2. Only bare C atoms and chains become graphite, so any other fragments can jam the face, and delay that by over 100 K. Growth counts as self-limited at 225 to 425 °C in RPBE, though it's unlimited at a lower temperature. Only thresholds tell the two apart, so it may still rise in step with the dose.", "rev-vdW-DF2": 0.0, "r²SCAN+rVV10": 0.0, "optB88-vdW": 0.0, "RPBE": 0.0}, {"member": "NiSi(111)", "note": "Any metal from the precursor by itself grows at this compound face's rates, though it would soon cover the face, so such growth may be false. The precursor's carbon has no sink in the model's main runs, so any that stays shuts the face, and limits the growth by assumption. A lack of deposition by the precursor alone, or a window's upper end, is therefore no sign that it's stable. In the other limit, if its carbon can also become graphite with no barrier, which may be too easy, the precursor alone first goes on depositing at 375 °C in rev-vdW-DF2. Only bare C atoms and chains become graphite, so any other fragments can jam the face, and delay that by over 100 K.", "rev-vdW-DF2": 0.0, "r²SCAN+rVV10": 0.0, "optB88-vdW": 0.0, "RPBE": 0.0}, {"member": "NiSi₂(111)", "note": "Any metal from the precursor by itself grows at this compound face's rates, though it would soon cover the face, so such growth may be false. The precursor's carbon has no sink in the model's main runs, so any that stays shuts the face, and limits the growth by assumption. A lack of deposition by the precursor alone, or a window's upper end, is therefore no sign that it's stable. In the other limit, if its carbon can also become graphite with no barrier, which may be too easy, the precursor alone first goes on depositing at 400 °C in rev-vdW-DF2. Only bare C atoms and chains become graphite, so any other fragments can jam the face, and delay that by over 100 K.", "rev-vdW-DF2": 0.0, "r²SCAN+rVV10": 0.0, "optB88-vdW": 0.0, "RPBE": 0.0}, {"member": "δ-Ni₂Si(100)", "note": "Any metal from the precursor by itself grows at this compound face's rates, though it would soon cover the face, so such growth may be false. At 250 to 275 °C in optB88-vdW the deposit rises in step with the precursor's dose, though the precursor alone deposits almost nothing. That run has only the shared steps, and may crowd the precursor's own O, N or Si differently, so either result may be false. The precursor's carbon has no sink in the model's main runs, so any that stays shuts the face, and limits the growth by assumption. A lack of deposition by the precursor alone, or a window's upper end, is therefore no sign that it's stable. In the other limit, if its carbon can also become graphite with no barrier, which may be too easy, the precursor alone first goes on depositing at 225 °C in rev-vdW-DF2. Only bare C atoms and chains become graphite, so any other fragments can jam the face, and delay that by over 100 K. Growth counts as self-limited at 325 to 650 °C in r²SCAN+rVV10, though it's unlimited at a lower temperature. Only thresholds tell the two apart, so it may still rise in step with the dose. Near or below the simulated amounts of Si*, DFT's layers rebuild the face or react, so their saturation is unsure, and a real face may go on reacting.", "rev-vdW-DF2": 0.0, "r²SCAN+rVV10": 0.0, "optB88-vdW": 0.0, "RPBE": 0.0}], "agreement": {"margin": 25.0, "all methods but RPBE": {"on_each_member's_sign": {"agree": 0, "disagree": 0, "too_close_to_tell": 4}, "on_each_pair's_order": {"agree": 0, "disagree": 0, "too_close_to_tell": 6}}, "all methods": {"on_each_member's_sign": {"agree": 0, "disagree": 0, "too_close_to_tell": 4}, "on_each_pair's_order": {"agree": 0, "disagree": 0, "too_close_to_tell": 6}}, "r²SCAN+rVV10 against rev-vdW-DF2": {"on_each_member's_sign": {"agree": 0, "disagree": 0, "too_close_to_tell": 4}, "on_each_pair's_order": {"agree": 0, "disagree": 0, "too_close_to_tell": 6}, "mean_difference": 0.0, "mean_absolute_difference_as_percent_of_the_mean_size": null, "mean_absolute_difference_in_changes_between_members_as_percent_of_their_mean_size": null}, "optB88-vdW against rev-vdW-DF2": {"on_each_member's_sign": {"agree": 0, "disagree": 0, "too_close_to_tell": 4}, "on_each_pair's_order": {"agree": 0, "disagree": 0, "too_close_to_tell": 6}, "mean_difference": 0.0, "mean_absolute_difference_as_percent_of_the_mean_size": null, "mean_absolute_difference_in_changes_between_members_as_percent_of_their_mean_size": null}, "RPBE against rev-vdW-DF2": {"on_each_member's_sign": {"agree": 0, "disagree": 0, "too_close_to_tell": 4}, "on_each_pair's_order": {"agree": 0, "disagree": 0, "too_close_to_tell": 6}, "mean_difference": 0.0, "mean_absolute_difference_as_percent_of_the_mean_size": null, "mean_absolute_difference_in_changes_between_members_as_percent_of_their_mean_size": null}}}]}